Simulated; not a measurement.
{"title": "PHC(CH₃)₃* → PH* + H* + CH₂C(CH₃)₂(g), at two bonded surface atoms (In–PHC(CH₃)₃ and As–H) on InAs(110)", "sort": "β-hydride elimination", "series": [{"series": "β-hydride elimination, as the crystal changes (reaction: PHC(CH₃)₃* → PH* + H* + CH₂C(CH₃)₂(g); face: (110); cover of the other sites: none; site: two bonded surface atoms; other atom's group: H)", "what_changes": "the crystal", "here": "InAs, at two bonded surface atoms (In–PHC(CH₃)₃ and As–H)"}, {"series": "β-hydride elimination, as the reaction changes (crystal: InAs; face: (110); cover of the other sites: none; site: two bonded surface atoms; other atom's group: H)", "what_changes": "the reaction", "here": "PHC(CH₃)₃* → PH* + H* + CH₂C(CH₃)₂(g), at two bonded surface atoms (In–PHC(CH₃)₃ and As–H)"}], "method": "The structures were to be converged with r²SCAN+rVV10 on a slab, in the DFT code, after any search for them with a learned potential.", "no_result": "The search hadn't ended after 540 DFT calculations. Nor did the potential find a product that holds together.", "run_times": ["relaxations with the learned potential PET-MAD and D3(BJ) (88 atoms): 67 s on 8 vCPUs (AMD EPYC).", "search for the step's paths with the learned potential PET-MAD and D3(BJ) (88 atoms): 1,419 s on 16 vCPUs (Intel Xeon).", "r²SCAN+rVV10 relaxation, with the learned potential PET-MAD choosing the steps (88 atoms): 254 s on 16 vCPUs (AMD EPYC).", "r²SCAN+rVV10 single point, with a search for lower electronic states (88 atoms): 226 s on 16 vCPUs (AMD EPYC).", "r²SCAN+rVV10 search for saddles and their ends in the DFT code, with the learned potential PET-MAD choosing the steps (88 atoms): 28,962 s on 16 vCPUs (Intel Xeon).", "search for the lowest product with the learned potential PET-MAD and D3(BJ) (88 atoms): 257 s on 16 vCPUs (AMD EPYC)."]}